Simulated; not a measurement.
{"formula": "Rb2HfH6", "space_group": "Ama2", "property": "band gap", "method": {"name": "HSE06, without phonons or spin–orbit coupling, but for the values that name the coupling", "program": "dft", "known_error": "In our tests on crystals other than halides to which it gave 4 to 6 eV, HSE06 missed 14 measured band gaps by 0.4 eV on average, nearly always too narrow, and 28 edges of absorption by as much, either way."}, "notes": ["The change that spin–orbit coupling makes to the gap is from HSE06 made self-consistent with it.", "Coordinates of k are in the reciprocal axes of the conventional cell."], "structure": {"cell": {"a": 6.415, "b": 11.886, "c": 6.711}, "sites": [["Rb", "8c", 0.0021, 0.1631, 0], ["Hf", "4b", 0.25, 0.4631, 0.0313], ["H", "4a", 0, 0, 0.3247], ["H", "4b", 0.25, 0.3242, 0.1751], ["H", "4b", 0.25, 0.3375, 0.8416], ["H", "4b", 0.25, 0.4881, 0.3175], ["H", "8c", 0.0512, 0.0895, 0.5896]], "relaxed_in": "r²SCAN", "starting_structure": "a guess, made by putting other elements into another crystal's structure, and relaxing or resizing it with learned potentials"}, "values": {"band_gap_eV": 4.05, "gap_type": "direct", "valence_top_at": "zone-boundary point k = (0, 1, 0)", "conduction_bottom_at": "zone-boundary point k = (0, 1, 0)", "least_direct_gap_eV": 4.05, "band_gap_with_spin_orbit_eV": 4.04, "least_direct_gap_with_spin_orbit_eV": 4.04}, "ground_state": {"method": "r²SCAN", "program": "dft", "energy_above_hull_meV_per_atom": 0, "band_gap_eV": 3.41, "band_gap_with_spin_orbit_eV": 3.4, "magnetic_order": "none"}, "notes_on_the_results": {"notes": ["The remaining notes are on the crystal's structure and ground state.", "The crystal's relaxation began in space group Cc with 18 atoms in the primitive cell, and ended within 0.03 Å of the higher symmetry of space group Ama2."]}, "run_times": {"this_property": ["HSE06 single point with band energies, 2 runs (18 atoms, 3×3×3 k-mesh): 24 s (bands at 3 k-points) and 34 s (bands at 1 k-point) on 16 vCPUs (Intel Xeon).", "HSE06+SOC single point with band energies (18 atoms, 3×3×3 k-mesh, bands at 1 k-point): 1.9 min on 16 vCPUs (Intel Xeon).", "Together these used 46 vCPU-minutes."]}}